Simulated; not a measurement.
{"formula": "BaCu4Te3", "space_group": "Cmcm", "property": "effective masses", "method": {"name": "r²SCAN without spin–orbit coupling or phonons, as the bare bands' conductivity masses, averaged over each edge's carriers at 300 K", "program": "The DFT code and BoltzTraP2 26.3.1", "known_error": "Our tests don't cover masses that fail their checks, or that are from a gap under 0.1 eV."}, "notes": ["Carrier masses, by BoltzTraP2 on the DFT code's bands in r²SCAN without spin–orbit coupling, whose gap is 0.07 eV. They are averaged over the carriers in all of a band edge's valleys at 300 K, with one relaxation time. Below, k is in the reciprocal axes of the conventional cell. The figures in these notes are only a guide, and aren't given as values.", "The remaining notes are on the crystal's structure and ground state.", "r²SCAN puts Cu's and Ag's filled d levels too high, so such a compound's gap is typically 0.6 to 1.1 eV too narrow, and can close."], "caution": "Some of these results are doubtful; see the notes after them.", "values": {"electron_mass_mₑ": null, "hole_mass_mₑ": null}, "structure": {"cell": {"a": 4.367, "b": 15.91, "c": 10.908}, "sites": [["Ba", "4c", 0, 0.2403, 0.25], ["Cu", "8f", 0, 0.0191, 0.114], ["Cu", "8f", 0, 0.441, 0.086], ["Te", "4c", 0, 0.5617, 0.25], ["Te", "8f", 0, 0.1456, 0.5512]], "relaxed_in": "r²SCAN", "starting_structure": "a guess, made by putting other elements into another crystal's structure, and relaxing or resizing it with learned potentials"}, "ground_state": {"method": "r²SCAN", "program": "dft", "energy_above_hull_meV_per_atom": 25, "magnetic_order": "none"}, "notes_on_the_results": {"notes": ["Electrons, whose edge lies at the zone-boundary point k = (0, 1, 0): 0.25 mₑ along c, 0.44 along a and 0.86 along b, with a harmonic mean of 0.40. Their density-of-states mass, with all bands and valleys, is 0.46 mₑ. At the edge's own wavevector, the next band lies 0.88 eV higher. Among the states within 0.1 eV of the edge, that vertical distance falls to about 0.79 eV.", "Holes, whose edge lies at Γ: 0.11 mₑ along a, 0.79 along b and 1.22 along c, with a harmonic mean of 0.28. Their density-of-states mass, with all bands and valleys, is 0.45 mₑ. At the edge's own wavevector, the next band lies 0.46 eV lower. Among the states within 0.1 eV of the edge, that vertical distance falls to about 0.31 eV.", "With a gap under 0.1 eV the masses are unsure, since a slight error in the levels could close it, or change a light mass greatly."]}, "run_times": {"this_property": ["r²SCAN single point with band energies, 6 runs (16 atoms, 120 k-points): from 16 s (bands at 34 k-points) to 47 s (bands at 250 k-points) on 16 vCPUs (AMD EPYC), summing to 3.6 min.", "BoltzTraP2, band interpolation and Boltzmann transport (16 atoms, 3 bands, 646 irreducible k-points): 15 s on 4 vCPUs (AMD EPYC).", "Together these used 59 vCPU-minutes."]}}